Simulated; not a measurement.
{"material": "amorphous Al₄₇Sc₃₀Si₂₃ oxide", "family": "silicate, aluminate and oxynitride glasses", "design": {"Al": 47, "Mg": 0, "Sr": 0, "La": 0, "Y": 0, "Sc": 30, "Ta": 0, "Ti": 0, "nitrogen": 0}, "nominal_atomic_percent": {"Al": 17.97, "Sc": 11.47, "Si": 8.79, "O": 61.76}, "method": "One small cell of this glass, which a learned potential quenched from the melt. r²SCAN in the DFT code relaxed the atoms without spin, in a cell whose volume the potential had set, and HSE06 was run on the result. A gap lies between a cell's highest filled and lowest empty levels at Γ, so tail and defect states count. The formation energy is from the elements' crystals and O₂ and N₂ molecules, with no correction. The quench is many orders of magnitude faster than any real melt's, and the glass has no hydrogen or pores, so a deposited film may be denser or lighter. This composition may crystallise or unmix when it is really melted.", "check_against_measurements": "None of these values has been checked against measurements.", "atoms_in_the_cell": {"Al": 15, "O": 50, "Sc": 9, "Si": 7}, "shows_crystalline_order": false, "formation_energy_ev_per_atom": -3.24, "r2scan_gap_ev": 4.167, "hse06_gap_ev": 5.452, "relaxation": {"converged": true, "steps": 6, "energy_change_ev": -0.084, "largest_force_left_ev_per_angstrom": 0.062}, "structure_from_the_learned_potential": {"cubic_cell_side_angstrom": 9.986, "positions_angstrom": {"Al": [[0.678, 8.792, 4.348], [4.61, 6.56, 6.517], [6.961, 4.476, 1.818], [8.461, 7.36, 1.055], [6.583, 1.539, 0.789], [2.473, 3.147, 1.94], [7.202, 6.653, 8.365], [9.534, 5.941, 4.774], [5.233, 3.577, 6.03], [6.097, 9.011, 6.273], [0.42, 3.029, 6.01], [2.007, 9.84, 9.044], [7.815, 3.32, 4.512], [4.921, 2.558, 3.314], [4.585, 5.425, 3.355]], "O": [[3.513, 1.626, 2.415], [9.946, 9.522, 5.762], [0.784, 4.019, 7.461], [8.495, 5.429, 8.037], [9.389, 1.873, 6.949], [8.492, 3.342, 2.519], [2.452, 9.829, 0.827], [9.747, 9.77, 3.201], [1.029, 4.525, 2.06], [7.664, 9.805, 6.921], [2.457, 8.347, 8.405], [5.455, 6.995, 3.614], [5.322, 5.326, 1.654], [4.95, 0.583, 0.422], [3.594, 6.078, 7.907], [2.439, 9.125, 4.346], [1.77, 2.157, 5.427], [0.224, 6.354, 6.308], [0.171, 7.934, 1.131], [7.887, 6.387, 4.427], [6.157, 1.428, 2.564], [2.682, 1.231, 8.186], [7.005, 3.55, 6.165], [4.651, 5.162, 5.426], [4.324, 9.097, 2.679], [6.304, 3.864, 3.539], [0.34, 0.411, 9.269], [6.121, 5.387, 8.87], [2.959, 6.446, 0.399], [0.903, 2.13, 1.765], [0.495, 7.083, 3.793], [7.529, 8.163, 2.37], [9.438, 4.112, 4.932], [4.301, 8.0, 5.489], [4.999, 3.234, 7.79], [8.137, 0.53, 1.021], [6.827, 8.918, 4.62], [9.581, 3.376, 9.959], [0.977, 6.189, 8.819], [8.159, 5.688, 1.348], [7.847, 7.938, 9.418], [4.893, 0.192, 6.824], [6.475, 3.305, 0.52], [6.16, 7.393, 7.098], [3.123, 6.703, 3.271], [8.152, 1.478, 4.744], [2.843, 3.427, 0.182], [3.665, 3.922, 3.01], [6.869, 1.45, 8.914], [4.597, 2.232, 5.034]], "Sc": [[7.082, 3.628, 8.366], [0.324, 0.085, 1.376], [7.714, 0.205, 3.11], [1.472, 6.539, 1.983], [4.79, 1.346, 8.401], [1.273, 2.698, 9.022], [4.458, 4.892, 9.909], [3.138, 0.86, 5.662], [8.29, 9.971, 8.95]], "Si": [[3.856, 0.242, 1.612], [0.093, 5.52, 7.653], [6.961, 7.501, 3.761], [8.806, 0.644, 6.043], [2.487, 6.818, 8.862], [3.779, 8.086, 3.899], [9.823, 3.446, 1.585]]}}, "structure_relaxed_by_dft": {"cubic_cell_side_angstrom": 9.986, "positions_angstrom": {"Al": [[0.654, 8.788, 4.35], [4.609, 6.566, 6.504], [6.965, 4.476, 1.8], [8.459, 7.356, 1.048], [6.587, 1.534, 0.784], [2.476, 3.145, 1.967], [7.202, 6.644, 8.362], [9.536, 5.935, 4.788], [5.246, 3.575, 6.02], [6.11, 9.018, 6.279], [0.416, 3.008, 6.02], [1.983, 9.847, 9.041], [7.815, 3.326, 4.491], [4.936, 2.567, 3.294], [4.595, 5.429, 3.358]], "O": [[3.527, 1.62, 2.421], [9.918, 9.515, 5.758], [0.797, 4.002, 7.465], [8.486, 5.4, 8.033], [9.372, 1.859, 6.939], [8.497, 3.358, 2.521], [2.447, 9.828, 0.824], [9.732, 9.776, 3.196], [1.027, 4.547, 2.072], [7.659, 9.816, 6.938], [2.385, 8.348, 8.387], [5.462, 6.99, 3.625], [5.328, 5.346, 1.643], [4.948, 0.586, 0.429], [3.583, 6.108, 7.898], [2.42, 9.132, 4.322], [1.766, 2.115, 5.445], [0.233, 6.344, 6.322], [0.177, 7.925, 1.142], [7.882, 6.36, 4.443], [6.182, 1.443, 2.561], [2.688, 1.238, 8.219], [7.01, 3.549, 6.139], [4.655, 5.157, 5.431], [4.314, 9.096, 2.679], [6.296, 3.894, 3.519], [0.328, 0.439, 9.283], [6.112, 5.376, 8.851], [2.949, 6.467, 0.383], [0.913, 2.147, 1.789], [0.472, 7.085, 3.791], [7.555, 8.149, 2.389], [9.45, 4.097, 4.939], [4.284, 8.02, 5.486], [5.016, 3.204, 7.773], [8.152, 0.515, 1.022], [6.85, 8.901, 4.635], [9.617, 3.392, 9.978], [0.967, 6.164, 8.834], [8.15, 5.689, 1.315], [7.867, 7.942, 9.397], [4.897, 0.201, 6.819], [6.477, 3.298, 0.512], [6.158, 7.394, 7.095], [3.12, 6.695, 3.281], [8.14, 1.462, 4.724], [2.855, 3.442, 0.208], [3.679, 3.92, 3.022], [6.875, 1.438, 8.919], [4.616, 2.227, 5.014]], "Sc": [[7.069, 3.623, 8.36], [0.342, 0.087, 1.399], [7.708, 0.192, 3.099], [1.456, 6.545, 1.99], [4.789, 1.333, 8.404], [1.307, 2.728, 9.06], [4.449, 4.948, 9.928], [3.163, 0.868, 5.608], [8.31, 0.004, 8.946]], "Si": [[3.848, 0.24, 1.606], [0.088, 5.499, 7.66], [6.973, 7.488, 3.769], [8.784, 0.642, 6.031], [2.464, 6.823, 8.849], [3.765, 8.086, 3.897], [9.834, 3.455, 1.603]]}}, "run_times": ["a learned potential's quench at 7 K/ps in LAMMPS, 4 melts to a run, 4 runs (400 atoms): 3,106 to 4,659 s each on 4 vCPUs (AMD EPYC, Intel Xeon).", "a learned potential's quench of 6 small cells in LAMMPS (81 atoms): 242 s on 4 vCPUs (AMD EPYC).", "r²SCAN relaxation, 6 runs (81 atoms): 39 to 64 s each on 16 vCPUs (Intel Xeon).", "r²SCAN single point, 6 runs (81 atoms): 9 to 17 s each on 16 vCPUs (Intel Xeon).", "HSE06 single point, 6 runs (81 atoms): 10 to 45 s each on 16 vCPUs (AMD EPYC, Intel Xeon)."]}